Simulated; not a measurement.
{"formula": "BaGdF5", "space_group": "C2/c", "property": "phonon spectrum", "method": {"name": "harmonic phonons by finite displacements in r²SCAN", "program": "The DFT code for the forces and phonopy 4.13 for the interpolation, with our own scripts for the force constants and sums", "known_error": "In our tests of r²SCAN on magnetic insulators, mostly with a U, the highest optical frequency at Γ, without any longitudinal shift, was typically 1% from the measured one and at worst 35% (17 crystals), and the entropy, which lacks the spins' part, up to 22% too low (4)."}, "notes": ["The force constants are from frozen waves at 6 distinct wavevectors, on a superlattice that is at least 8 Å across.", "The LO–TO splitting is from Born charges and ε∞ found by perturbation theory with PBEsol, on the crystal as relaxed in PBEsol, so the longitudinal modes and the highest frequency are less sure than the rest.", "The optical frequencies at Γ are without the shift of the longitudinal modes.", "On a superlattice under 10 Å across the displacements may be off by 5% or more, since it has few of the long waves on which they rest.", "The sums over the modes are given whether or not the crystal survives to each temperature, and leave out anharmonicity, thermal expansion and the spins' part.", "An instability between the calculated wavevectors could be missed, as could a weak one to a uniform strain.", "The Debye temperature is that of a Debye spectrum with the same mean frequency, and can lie far from the usual one, which rests on the sound waves.", "The dispersion's lines are in the reciprocal axes of the conventional cell, and run from Γ up to the wave that doubles the primitive cell. A point with * is interpolated, which is least sure for the lowest branches, and can make a real mode imaginary. At ζ = 0 the longitudinal modes have their shift for that direction. On a superlattice under 10 Å across, a low mode with * can be off by half or more, as one was in our test of HfVGe.", "Wavevectors q are in the reciprocal axes of the conventional cell. After ≡ comes the shortest equivalent one.", "The remaining notes are on the crystal's structure and ground state.", "The gap of a halide in r²SCAN is typically 25 to 35% too narrow, by our tests.", "r²SCAN can choose the wrong magnetic order, or give one to a crystal that really has none."], "caution": "The crystal's structure or ground state is in some doubt; see the notes after the results.", "values": {"has_imaginary_modes": false, "highest_frequency_cm-1": 475, "optical_frequencies_at_gamma_cm-1": [48, 58, 92, 100, 105, 108, 122, 124, 132, 138, 151, 166, 171, 190, 193, 198, 212, 214, 226, 226, 233, 238, 239, 257, 267, 273, 279, 282, 291, 311, 314, 323, 330, 342, 343, 355, 369, 405, 445], "highest_longitudinal_frequency_at_gamma_cm-1": 473, "frequencies_at_zone_boundary_cm-1": {"q = (1, 0, 0) ≡ (0, 1, 0)": [23, 33, 41, 55, 81, 84, 94, 97, 116, 116, 118, 133, 140, 143, 178, 181, 186, 194, 201, 203, 222, 229, 232, 233, 242, 243, 259, 264, 278, 290, 291, 305, 310, 319, 324, 327, 345, 368, 373, 384, 411, 475], "q = (1/2, 1/2, 0)": [62, 67, 71, 74, 85, 90, 103, 115, 131, 136, 139, 148, 149, 149, 157, 170, 173, 177, 194, 205, 208, 219, 232, 236, 241, 257, 270, 278, 278, 280, 281, 304, 309, 317, 326, 327, 327, 367, 370, 388, 434, 454], "q = (0, 0, 1/2)": [63, 63, 72, 72, 75, 75, 86, 86, 102, 102, 136, 136, 147, 147, 177, 177, 189, 189, 214, 214, 222, 222, 228, 228, 257, 257, 267, 267, 279, 279, 300, 300, 309, 309, 334, 334, 349, 349, 381, 381, 428, 428], "q = (1/2, 1/2, 1/2)": [64, 65, 71, 86, 89, 92, 100, 108, 116, 130, 141, 144, 150, 152, 161, 165, 168, 177, 201, 203, 232, 237, 241, 244, 252, 259, 264, 265, 271, 275, 290, 301, 303, 310, 328, 330, 335, 335, 380, 382, 445, 445], "q = (1, 0, 1/2) ≡ (0, 1, 1/2)": [65, 65, 68, 68, 75, 75, 86, 86, 119, 119, 131, 131, 143, 143, 176, 176, 191, 191, 216, 216, 224, 224, 226, 226, 250, 250, 260, 260, 281, 281, 299, 299, 313, 313, 332, 332, 343, 343, 388, 388, 431, 431]}, "dispersion_cm-1": {"(ζ, 0, 0)": {"ζ = 0": [0, 0, 0, 50, 58, 92, 100, 105, 110, 122, 124, 135, 138, 151, 169, 171, 193, 198, 202, 212, 214, 226, 230, 233, 239, 257, 266, 267, 279, 282, 291, 294, 311, 323, 330, 342, 343, 355, 369, 405, 418, 445], "ζ = 1/2*": [63, 67, 70, 76, 87, 87, 103, 114, 130, 139, 140, 146, 148, 149, 158, 168, 173, 180, 194, 202, 210, 219, 232, 235, 241, 256, 273, 273, 278, 280, 282, 301, 314, 317, 322, 327, 330, 363, 373, 388, 434, 454], "ζ = 1": [23, 33, 41, 55, 81, 84, 94, 97, 116, 116, 118, 133, 140, 143, 178, 181, 186, 194, 201, 203, 222, 229, 232, 233, 242, 243, 259, 264, 278, 290, 291, 305, 310, 319, 324, 327, 345, 368, 373, 384, 411, 475]}, "(0, ζ, 0)": {"ζ = 0": [0, 0, 0, 48, 58, 92, 100, 105, 108, 122, 132, 136, 138, 151, 166, 171, 190, 193, 208, 212, 222, 226, 232, 233, 238, 239, 257, 273, 279, 282, 288, 311, 314, 323, 328, 330, 342, 355, 369, 394, 405, 473], "ζ = 1/2*": [15, 24, 40, 46, 61, 87, 99, 106, 114, 119, 123, 132, 139, 148, 172, 176, 188, 193, 205, 207, 222, 228, 232, 232, 241, 241, 258, 268, 279, 287, 288, 308, 317, 318, 325, 328, 344, 364, 368, 390, 409, 474], "ζ = 1": [23, 33, 41, 55, 81, 84, 94, 97, 116, 116, 118, 133, 140, 143, 178, 181, 186, 194, 201, 203, 222, 229, 232, 233, 242, 243, 259, 264, 278, 290, 291, 305, 310, 319, 324, 327, 345, 368, 373, 384, 411, 475]}, "(0, 0, ζ)": {"ζ = 0": [0, 0, 0, 58, 63, 92, 100, 105, 115, 122, 124, 132, 138, 151, 168, 171, 193, 198, 212, 214, 215, 226, 229, 233, 239, 257, 262, 267, 279, 282, 291, 303, 311, 323, 330, 334, 343, 355, 369, 405, 407, 445], "ζ = 1/4*": [32, 40, 55, 68, 69, 84, 92, 96, 102, 119, 133, 134, 139, 151, 170, 178, 186, 202, 208, 215, 216, 225, 226, 236, 242, 260, 264, 267, 277, 285, 287, 305, 312, 317, 332, 334, 347, 352, 371, 392, 418, 439], "ζ = 1/2": [63, 63, 72, 72, 75, 75, 86, 86, 102, 102, 136, 136, 147, 147, 177, 177, 189, 189, 214, 214, 222, 222, 228, 228, 257, 257, 267, 267, 279, 279, 300, 300, 309, 309, 334, 334, 349, 349, 381, 381, 428, 428]}}, "density_of_states": {"bin_width_cm-1": 25, "percent_of_modes": [0, 2, 6, 8, 7, 9, 7, 5, 7, 9, 8, 8, 7, 6, 3, 4, 1, 3, 1]}, "mean_frequency_cm-1": 220, "mean_frequency_by_element_cm-1": {"Ba": 105, "Gd": 147, "F": 258}, "debye_temperature_of_the_mean_frequency_K": 422, "widest_gap_cm-1": 0, "zero_point_energy_meV_per_atom": 41.0, "vibrational_free_energy_meV_per_atom": {"50 K": 41, "100 K": 38, "200 K": 23, "298 K": -2, "600 K": -119, "1000 K": -333}, "vibrational_entropy_J_per_K_mol_atoms": {"50 K": 2.6, "100 K": 8.5, "200 K": 19.9, "298 K": 28.4, "600 K": 44.8, "1000 K": 57.3}, "isochoric_heat_capacity_J_per_K_mol_atoms": {"50 K": 5.2, "100 K": 12.4, "200 K": 19.9, "298 K": 22.4, "600 K": 24.3, "1000 K": 24.7}, "isochoric_specific_heat_at_298_K_J_per_g_K": 0.402, "mean_on_site_force_constant_N_per_m": {"Ba": 108, "Gd": 262, "F": 84}, "rms_displacement_along_one_axis_at_298_K_Å": {"Ba": 0.094, "Gd": 0.078, "F": 0.115}, "rms_displacement_along_one_axis_at_0_K_Å": {"Ba": 0.038, "Gd": 0.032, "F": 0.065}, "rms_displacement_by_axis_at_298_K_Å": {"Ba": {"a": 0.086, "b": 0.095, "c": 0.102}, "Gd": {"a": 0.077, "b": 0.079, "c": 0.077}, "F": {"a": 0.11, "b": 0.114, "c": 0.121}}}, "structure": {"cell": {"a": 4.453, "b": 16.323, "c": 5.929, "beta": 92.72}, "sites": [["Ba", "4e", 0, 0.1738, 0.25], ["Gd", "4e", 0, 0.4255, 0.25], ["F", "4e", 0, 0.8798, 0.25], ["F", "8f", 0.0107, 0.3145, 0.008], ["F", "8f", 0.2291, 0.4642, 0.5956]], "relaxed_in": "r²SCAN", "starting_structure": "a guess, made by putting other elements into another crystal's structure, and relaxing or resizing it with learned potentials"}, "ground_state": {"method": "r²SCAN", "program": "dft", "energy_above_hull_meV_per_atom": 0, "magnetic_order": "ferromagnetic", "kind_of_order_is_decided_in_this_method": false}, "notes_on_the_results": {"notes": ["The zone's boundary is listed only where a wave doubles the cell. The softest mode there has 61% of its kinetic energy on Ba, 24% on F and 15% on Gd.", "The spectrum has no gap wider than 6 cm⁻¹.", "The forces are those of its calculated ferromagnetic order at 0 K.", "The remaining notes are on the crystal's structure and ground state.", "The magnetic order is undecided, since the lowest states are too close to rank with confidence.", "The gap depends on the order: in r²SCAN and on the same k-points, another state, with opposed spins and no net moment, has a gap that is 0.09 eV wider."]}, "run_times": {"this_property": ["r²SCAN single point, 25 runs (14 atoms, 48 k-points, spin-polarised): 27 to 77 s each on 4 vCPUs (Intel Xeon), summing to 19 min.", "r²SCAN single point, 76 runs (28 atoms, 24 k-points, spin-polarised): 15 to 75 s each on 16 vCPUs, summing to 43 min.", "PBEsol single point (14 atoms, 40 k-points, spin-polarised): 11 s on 4 vCPUs (Intel Xeon).", "PBEsol single point (14 atoms, 216 k-points, spin-polarised): 18 s on 16 vCPUs (Intel Xeon).", "PBEsol relaxation (14 atoms, 40 k-points, spin-polarised, 6 steps): 10 s on 16 vCPUs (Intel Xeon).", "PBEsol single point with band energies, 2 runs (14 atoms, 216 k-points, spin-polarised): 31 s (bands at 44 k-points) and 57 s (bands at 122 k-points) on 16 vCPUs (Intel Xeon).", "PBEsol DFPT permittivity and Born charges with their ground state (14 atoms, 40 k-points, further k-points of its own for the field's response, spin-polarised): 33 s on 16 vCPUs (Intel Xeon).", "phonopy, phonon spectrum and thermal properties from given force constants (14 atoms): 6 s on 4 vCPUs (AMD EPYC).", "phonopy, phonon density of states from given force constants (14 atoms): 3 s on 4 vCPUs (AMD EPYC).", "phonopy, phonon dispersion from given force constants (14 atoms): 2 s on 4 vCPUs (AMD EPYC).", "Together these used 13 vCPU-hours."]}}